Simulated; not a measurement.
{"series": "Adsorption of Si(OEt)4 on the hydroxylated (100) faces of Si and Ge", "what_changes": "the share of Ge", "about": "These values are gathered from the members' own records, and the series may have further members that aren't given here. A pair of members is compared in the methods that have both. The methods disagree on it if two put it in opposite orders, each by more than any stated margin, and it's otherwise too close to tell if one is within that margin. Signs are counted likewise. A percentage is null where the mean size is within the margin. Agreement between methods doesn't show that they're right.", "quantities": [{"quantity": "adsorption energy, in eV", "methods_and_checks": ["Plane-wave PAW DFT, with one adsorbate in a periodic slab's cell. A learned potential proposed the poses, r²SCAN+rVV10 relaxed the best, and the other functionals took its lowest structure, which they relaxed again on metals and left as it was elsewhere, so another form may be lower in them. Each value is for the lowest structure found in which the adsorbate stays whole, counted from the clean slab and the free adsorbate, and is negative for binding. A member that reacted in every start, or in effect in its lowest structure, is missing. Reactions weren't searched for and no barrier was calculated, so a member with no remark on a lower product may be only metastable too. Members can also differ in their cell, as each one's coverage shows, and unlike surfaces in their slab's thickness and in how fully they're ended."], "members": [{"member": "Si(100)-(2×1), with one OH and one H on each dimer, and every OH on the same side of the row", "note": "0.8 per nm²; hydrogen-bonded; counted from a metastable form of the clean slab; its class is unchecked against measurements", "r²SCAN+rVV10": -0.97, "rev-vdW-DF2": -0.92, "RPBE-D3": -0.87, "HSE06-D3": -1.01, "ωB97M-V": -1.0}, {"member": "Si₀.₅Ge₀.₅(100), with OH on each dimer's Si and H on its Ge, on alternate sides of the row", "note": "0.8 per nm²; hydrogen-bonded; its class is unchecked against measurements", "r²SCAN+rVV10": -1.04, "rev-vdW-DF2": -0.96, "RPBE-D3": -0.95, "HSE06-D3": -1.09, "ωB97M-V": -1.09}, {"member": "Ge(100)-(2×1), with one OH and one H on each dimer, and every OH on the same side of the row", "note": "0.8 per nm²; hydrogen-bonded; its class is unchecked against measurements", "r²SCAN+rVV10": -1.04, "rev-vdW-DF2": -0.97, "RPBE-D3": -0.92, "HSE06-D3": -1.08, "ωB97M-V": -1.07}], "agreement": {"margin": 0.05, "all methods": {"on_each_member's_sign": {"agree": 3, "disagree": 0}, "on_each_pair's_order": {"agree": 0, "disagree": 0, "too_close_to_tell": 3}}, "rev-vdW-DF2 against r²SCAN+rVV10": {"on_each_member's_sign": {"agree": 3, "disagree": 0}, "on_each_pair's_order": {"agree": 0, "disagree": 0, "too_close_to_tell": 3}, "mean_difference": 0.0667, "mean_absolute_difference_as_percent_of_the_mean_size": 6.6, "mean_absolute_difference_in_changes_between_members_as_percent_of_their_mean_size": null}, "RPBE-D3 against r²SCAN+rVV10": {"on_each_member's_sign": {"agree": 3, "disagree": 0}, "on_each_pair's_order": {"agree": 1, "disagree": 0, "too_close_to_tell": 2}, "mean_difference": 0.103, "mean_absolute_difference_as_percent_of_the_mean_size": 10.2, "mean_absolute_difference_in_changes_between_members_as_percent_of_their_mean_size": null}, "HSE06-D3 against r²SCAN+rVV10": {"on_each_member's_sign": {"agree": 3, "disagree": 0}, "on_each_pair's_order": {"agree": 2, "disagree": 0, "too_close_to_tell": 1}, "mean_difference": -0.0433, "mean_absolute_difference_as_percent_of_the_mean_size": 4.3, "mean_absolute_difference_in_changes_between_members_as_percent_of_their_mean_size": null}, "ωB97M-V against r²SCAN+rVV10": {"on_each_member's_sign": {"agree": 3, "disagree": 0}, "on_each_pair's_order": {"agree": 2, "disagree": 0, "too_close_to_tell": 1}, "mean_difference": -0.0367, "mean_absolute_difference_as_percent_of_the_mean_size": 3.6, "mean_absolute_difference_in_changes_between_members_as_percent_of_their_mean_size": null}}}]}